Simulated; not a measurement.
{"formula": "BeAs2", "space_group": "C2/c", "property": "Bader charges", "method": {"name": "r²SCAN, with Bader's analysis of the density", "program": "our DFT code", "known_error": "In our tests on over 100 crystals, our DFT code's and VASP's mean charges of an element differed by 0.01 e in the median, and by about 0.3 e at most, in perchlorates, where our DFT code's match a calculation with all the electrons."}, "notes": ["Sites are numbered by element in the order of the structure's list, and are given only where an element's atoms differ by 0.05 e or more.", "A Bader charge is not an oxidation state: in a salt it's usually smaller, and in an alloy it also counts how the atoms share the space.", "Our own script averages the atoms' charges, and gives any maximum of the density on a bond between two like atoms of a non-metal or metalloid to those atoms."], "structure": {"cell": {"a": 10.694, "b": 10.692, "c": 8.369, "beta": 108.61}, "sites": [["Be", "8f", 0.0826, 0.1862, 0.0755], ["Be", "8f", 0.17, 0.4389, 0.4242], ["As", "4e", 0, 0.0746, 0.25], ["As", "4e", 0, 0.5503, 0.25], ["As", "8f", 0.0798, 0.3125, 0.5705], ["As", "8f", 0.1691, 0.0627, 0.9273], ["As", "8f", 0.2381, 0.3122, 0.2504]], "relaxed_in": "r²SCAN", "starting_structure": "a guess, made by putting other elements into another crystal's structure, and relaxing or resizing it with learned potentials"}, "values": {"mean_charges_e": {"Be": 1.56, "As": -0.78}, "charges_of_unlike_sites_e": {"As1": -0.75, "As2": -0.75, "As3": -0.8, "As4": -0.82, "As5": -0.75}, "mean_basin_volumes_Å3": {"Be": 2.6, "As": 27.0}}, "ground_state": {"method": "r²SCAN", "program": "our DFT code", "energy_above_hull_meV_per_atom": 0, "magnetic_order": "none"}, "notes_on_the_results": {"notes": ["The remaining notes are on the crystal's structure and ground state.", "At its size, the gap in r²SCAN is typically 20 to 40% too narrow, by our tests, and can be under half the real one."]}, "run_times": {"this_property": ["Our DFT code, r²SCAN single point with Bader charges (24 atoms, 100 k-points): 25 s on 16 vCPUs (AMD EPYC)."]}}